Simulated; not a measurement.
{"material": "P4₂/nmc HfO₂(100) on P-3m1 BaMg₂P₂(10-11)", "family": "junctions of semiconductors and insulators", "design": {"substrate": "BaMg2P2", "film": "HfO2 P4_2/nmc", "fit": 1}, "method": "One abrupt interface between two stoichiometric slabs in vacuum, at 0 K, with the film strained to the substrate. Indices are on the axes of each space group's standard setting. Each crystal was relaxed beforehand in r²SCAN+rVV10 in VASP. The learned potential PET-MAD ranked its faces and endings, and with D3 chose the arrangement, and but for magnetic metals and some other magnets set the film's thinning and inner displacements and each slab's far face, which DFT holds as they are. r²SCAN+rVV10 in our DFT code (PAW, 480 eV, dipole correction) relaxed up to 6 Å on each side of the interface, and the same atoms of each slab alone, for up to three pairs of endings. The values are those of the pair with the highest work of separation less the cost of its two cuts, which is the potential's less what the bare slabs gain in DFT. Band edges are those of the unstrained bulk crystals in HSE06, plus any spin–orbit shift from r²SCAN in VASP, lined up by the atoms' potentials in each slab's middle, and followed to the interface along any field there.", "check_against_measurements": {"summary": "The valence offsets were compared with published measurements on 103 pairs, whatever face was measured, and the conduction offsets on 40, many of them derived from measured gaps. They were 0.91 and 0.93 eV off (root mean square). Half of the valence offsets were within 0.38 eV, but 19 missed by over 1 eV, and the worst by 3.9 eV. Sorted afterwards, those with a face that is said to be made neutral by a partly filled plane, or with a warning of a field, did no better than predicting no change, and those with a gap of over 6 eV were about 1.2 eV off. The work and the dipole are unchecked. About a fifth of the library was added after this comparison: most of its magnets, ordered alloys and semimetals, every crystal of over 24 atoms, and those with Pr, Nd or a noble gas.", "properties": {"valence offset": {"bar": "missed, with a mean error in a change of 0.92 eV, against a bar of 0.35 and 1.76 for predicting no change", "least_change_taken_as_resolved": "0.95 eV"}, "conduction offset": {"bar": "missed, with a mean error in a change of 0.70 eV, against a bar of 0.35 and 1.42 for predicting no change", "least_change_taken_as_resolved": "0.95 eV"}}}, "warnings": ["Nothing tests how far the two crystals would react in time, or whether this interface could be grown. Other faces, endings or oxygen contents can give very different values."], "caution": "Some of these results are doubtful; see the notes after them.", "substrate": {"formula": "BaMg2P2", "space_group": "P-3m1", "lattice_lengths_A": [4.35, 4.35, 7.578], "face": "(10-11)", "cells_in_the_ending": 1, "outer_planes_before_relaxing": "Mg, BaP at 0.9 Å, P at 1.2 Å, Mg at 2.0 Å", "on_the_relaxed_bare_face": "each element's outermost atom lies at a depth of 0.0 Å for Mg, 0.4 Å for P and 0.5 Å for Ba", "hse06_gap_eV": 1.76, "r2scan_rvv10_gap_without_spin_orbit_coupling_eV": 1.44, "spin_orbit_coupling_included": true, "bare_ionisation_energy_eV": 4.0, "bare_electron_affinity_eV": 2.25}, "film": {"formula": "HfO2", "space_group": "P4_2/nmc", "lattice_lengths_A": [3.564, 3.564, 5.152], "face": "(100)", "cells_in_the_ending": 1, "outer_planes_before_relaxing": "HfO₂, HfO₂ at 1.8 Å", "on_the_relaxed_bare_face": "each element's outermost atom lies at a depth of 0.0 Å for O and 0.4 Å for Hf", "note": "The lattice lengths are the unstrained crystal's, and the bare levels the strained film's.", "hse06_gap_eV": 6.3, "r2scan_rvv10_gap_without_spin_orbit_coupling_eV": 5.16, "spin_orbit_coupling_included": true, "bare_ionisation_energy_eV": 7.72, "bare_electron_affinity_eV": 1.42}, "fit": "4 cells of HfO₂(100) on 2 of BaMg₂P₂(10-11), with [02-1] along [1-210], in 73.6 Å² and 202 atoms; the film is strained by +3.7% and −3.4% in the plane and +0.6% along its normal", "values": {"valence_offset_eV": -3.41, "conduction_offset_eV": 1.14, "work_of_separation_J_per_m2": 1.02, "shortest_distance_across_A": 1.96, "interface_dipole_eV": 0.31, "alignment": "straddling (type I), with the lower conduction edge in BaMg₂P₂ and the higher valence edge in BaMg₂P₂"}, "standard_errors": {}, "definitions": {"valence_offset_eV": "The film's valence edge less the substrate's.", "conduction_offset_eV": "The film's conduction edge less the substrate's.", "work_of_separation_J_per_m2": "The energy to part the interface into two relaxed slabs, with the film still strained.", "shortest_distance_across_A": "The shortest distance between an atom of the substrate and one of the film.", "interface_dipole_eV": "How far joining raises the film's levels against the substrate's, from where a common vacuum level puts them."}, "search": ["the learned potential PET-MAD, with D3's dispersion, relaxed 32 placings, and has a work of separation of 1.02 J/m² for this one", "BaMg₂P₂ ends, before relaxing and in one cell of its face, in Mg, BaP at 0.9 Å, P at 1.2 Å, Mg at 2.0 Å", "HfO₂ ends, before relaxing and in one cell of its face, in HfO₂, HfO₂ at 1.8 Å"], "other_endings": [], "bonding": "shortest distance across 1.96 Å (O–Mg, the film's atom first); contacts within 1.17 times their covalent radii and 0.7 Å of both atoms' shortest: O–Mg 4.1 per nm² at 1.96–2.02 Å, Hf–P 4.1 per nm² at 2.74–3.16 Å, O–Ba 4.1 per nm² at 3.00–3.09 Å, Hf–Ba 2.7 per nm² at 3.41–3.42 Å", "structure": {"cell_A": [[-8.7, 0.0, 0.0], [-2.175, -8.463, 0.0], [0.0, 0.0, 56.0]], "symbols": "Mg P Ba P Mg Mg P Ba P Mg Mg P Ba P Mg Mg P Ba P Mg Mg P Ba P Mg Mg P Ba P Mg Mg P Ba P Mg Mg P Ba P Mg Mg P Ba P Mg Mg P Ba P Mg Mg P Ba P Mg Mg P Ba P Mg Mg P Ba P Mg Mg P Ba P Mg Hf O O Hf O O Hf O O Hf O O Hf O O Hf O O Hf O O Hf O O Hf O O Hf O O Hf O O Hf O O Hf O O Hf O O Hf O O Hf O O Hf O O Hf O O Hf O O Hf O O Hf O O Hf O O Hf O O Hf O O Hf O O Hf O O Hf O O Hf O O Hf O O Hf O O Hf O O Hf O O Hf O O Hf O O Hf O O Hf O O Hf O O Hf O O Hf O O Hf O O Hf O O Hf O O Hf O O Hf O O", "substrate_atoms": 70, "positions_from_the_learned_potential_A": [[-6.52, -5.28, 7.06], [-4.35, -4.05, 7.46], [-6.52, -1.57, 7.57], [-6.52, -7.64, 7.91], [-4.35, -6.47, 8.73], [-4.35, -3.61, 10.05], [-6.53, -2.36, 10.8], [-6.53, -8.39, 11.05], [-4.35, -5.94, 11.26], [-6.52, -4.71, 12.01], [-6.52, -1.92, 13.43], [-4.35, -0.69, 14.22], [-4.35, -6.71, 14.41], [-6.52, -4.27, 14.6], [-4.35, -3.03, 15.38], [-4.35, -0.25, 16.8], [-4.35, -7.47, 17.59], [-6.52, -5.03, 17.78], [-4.35, -2.59, 17.97], [-6.52, -1.35, 18.76], [-4.35, -7.03, 20.18], [-6.52, -5.79, 20.96], [-4.35, -3.35, 21.15], [-6.52, -0.91, 21.34], [-6.52, -8.14, 22.13], [-6.52, -5.36, 23.55], [-4.35, -4.1, 24.33], [-6.5, -1.65, 24.5], [-6.48, -7.71, 24.72], [-4.38, -6.4, 25.55], [-4.48, -3.66, 26.99], [-6.62, -2.26, 27.54], [-4.21, -0.17, 28.19], [-4.37, -5.91, 28.11], [-7.52, -3.89, 29.18], [-2.17, -5.28, 7.06], [-8.7, -4.05, 7.46], [-2.17, -1.57, 7.57], [-2.17, -7.64, 7.91], [-8.7, -6.47, 8.73], [-8.7, -3.61, 10.05], [-2.18, -2.36, 10.8], [-2.18, -8.39, 11.05], [-8.7, -5.94, 11.26], [-2.17, -4.71, 12.01], [-2.17, -1.92, 13.43], [-8.7, -0.69, 14.22], [-8.7, -6.71, 14.41], [-2.17, -4.27, 14.6], [-8.7, -3.03, 15.38], [-8.7, -0.25, 16.8], [-8.7, -7.47, 17.59], [-2.17, -5.03, 17.78], [-8.7, -2.59, 17.97], [-2.17, -1.35, 18.76], [-8.7, -7.03, 20.18], [-2.17, -5.79, 20.96], [-8.7, -3.35, 21.15], [-2.17, -0.91, 21.34], [-2.17, -8.14, 22.13], [-2.17, -5.36, 23.55], [-8.71, -4.14, 24.23], [-2.2, -1.69, 24.59], [-2.19, -7.67, 24.73], [-8.63, -6.51, 25.5], [-8.65, -3.68, 26.68], [-2.08, -2.59, 27.83], [-2.24, -8.41, 27.83], [-8.51, -6.02, 28.01], [-2.07, -5.07, 28.58], [-2.12, -2.65, 48.54], [-4.2, -2.78, 48.94], [-2.67, -4.75, 48.85], [-5.08, -1.64, 47.33], [-3.0, -1.51, 47.08], [-1.33, -3.68, 46.97], [-1.69, -3.19, 45.0], [-3.68, -3.45, 45.06], [-2.06, -5.56, 45.2], [-4.67, -2.17, 43.33], [-2.66, -1.95, 43.33], [-9.74, -4.06, 43.33], [-1.65, -3.25, 41.53], [-3.66, -3.47, 41.54], [-2.02, -5.59, 41.54], [-4.67, -2.17, 39.74], [-2.66, -1.95, 39.74], [-9.74, -4.06, 39.74], [-1.65, -3.25, 37.95], [-3.66, -3.47, 37.95], [-2.02, -5.59, 37.95], [-4.67, -2.17, 36.16], [-2.66, -1.95, 36.16], [-9.74, -4.06, 36.16], [-1.7, -3.2, 34.46], [-3.68, -3.45, 34.36], [-2.07, -5.57, 34.28], [-4.98, -1.76, 32.24], [-2.92, -1.55, 32.3], [-1.29, -3.7, 32.49], [-2.02, -2.71, 30.77], [-4.09, -2.94, 30.56], [-2.41, -4.86, 30.56], [-4.84, -4.76, 48.54], [-6.92, -4.89, 48.94], [-5.39, -6.87, 48.85], [-7.8, -3.76, 47.33], [-5.72, -3.63, 47.08], [-4.05, -5.8, 46.97], [-4.41, -5.31, 45.0], [-6.4, -5.56, 45.06], [-4.78, -7.68, 45.2], [-7.39, -4.28, 43.33], [-5.38, -4.07, 43.33], [-3.76, -6.17, 43.33], [-4.37, -5.37, 41.53], [-6.38, -5.58, 41.54], [-4.74, -7.71, 41.54], [-7.39, -4.28, 39.74], [-5.38, -4.07, 39.74], [-3.76, -6.17, 39.74], [-4.37, -5.37, 37.95], [-6.38, -5.58, 37.95], [-4.74, -7.71, 37.95], [-7.39, -4.28, 36.16], [-5.38, -4.07, 36.16], [-3.76, -6.17, 36.16], [-4.41, -5.32, 34.43], [-6.41, -5.54, 34.35], [-4.76, -7.64, 34.27], [-7.67, -3.86, 32.35], [-5.63, -3.7, 32.39], [-3.98, -5.85, 32.39], [-4.69, -4.91, 30.7], [-6.78, -4.98, 30.61], [-5.47, -7.18, 30.64], [-7.56, -6.88, 48.54], [-9.64, -7.01, 48.94], [-5.94, -0.52, 48.85], [-1.81, -5.87, 47.33], [-8.44, -5.74, 47.08], [-6.76, -7.92, 46.97], [-7.13, -7.42, 45.0], [-9.12, -7.68, 45.06], [-5.32, -1.33, 45.2], [-10.11, -6.4, 43.33], [-8.1, -6.18, 43.33], [-6.48, -8.29, 43.33], [-7.09, -7.48, 41.53], [-9.1, -7.7, 41.54], [-5.28, -1.36, 41.54], [-10.11, -6.4, 39.74], [-8.1, -6.18, 39.74], [-6.48, -8.29, 39.74], [-7.09, -7.48, 37.95], [-9.1, -7.7, 37.95], [-5.28, -1.36, 37.95], [-10.11, -6.4, 36.16], [-8.1, -6.18, 36.16], [-6.48, -8.29, 36.16], [-7.13, -7.42, 34.49], [-9.12, -7.67, 34.42], [-5.29, -1.34, 34.31], [-1.77, -5.95, 32.23], [-8.4, -5.8, 32.4], [-6.78, -7.98, 32.57], [-7.55, -6.97, 30.94], [-9.66, -7.19, 30.67], [-5.81, -0.63, 30.66], [-8.1, -0.53, 48.54], [-1.48, -0.66, 48.94], [-8.65, -2.64, 48.85], [-4.53, -7.99, 47.33], [-2.45, -7.86, 47.08], [-7.31, -1.57, 46.97], [-7.67, -1.08, 45.0], [-0.96, -1.33, 45.06], [-8.04, -3.44, 45.2], [-1.95, -0.05, 43.33], [-10.82, -8.3, 43.33], [-7.02, -1.94, 43.33], [-7.63, -1.13, 41.53], [-0.94, -1.35, 41.54], [-8.0, -3.48, 41.54], [-1.95, -0.05, 39.74], [-10.82, -8.3, 39.74], [-7.02, -1.94, 39.74], [-7.63, -1.13, 37.95], [-0.94, -1.35, 37.95], [-8.0, -3.48, 37.95], [-1.95, -0.05, 36.16], [-10.82, -8.3, 36.16], [-7.02, -1.94, 36.16], [-7.69, -1.05, 34.51], [-0.97, -1.34, 34.42], [-8.05, -3.46, 34.33], [-4.5, -8.06, 32.21], [-2.41, -7.96, 32.53], [-7.23, -1.67, 32.6], [-7.99, -0.65, 31.08], [-1.26, -0.73, 30.53], [-8.42, -2.84, 30.65]], "relaxed_positions_A": [[-6.52, -5.28, 7.06], [-4.35, -4.05, 7.46], [-6.52, -1.57, 7.57], [-6.52, -7.64, 7.91], [-4.35, -6.47, 8.73], [-4.35, -3.61, 10.05], [-6.53, -2.36, 10.8], [-6.53, -8.39, 11.05], [-4.35, -5.94, 11.26], [-6.52, -4.71, 12.01], [-6.52, -1.92, 13.43], [-4.35, -0.69, 14.22], [-4.35, -6.71, 14.41], [-6.52, -4.27, 14.6], [-4.35, -3.03, 15.38], [-4.35, -0.25, 16.8], [-4.35, -7.47, 17.59], [-6.52, -5.03, 17.78], [-4.35, -2.59, 17.97], [-6.52, -1.35, 18.76], [-4.35, -7.03, 20.18], [-6.52, -5.79, 20.96], [-4.35, -3.35, 21.15], [-6.52, -0.91, 21.34], [-6.52, -8.14, 22.13], [-6.52, -5.36, 23.55], [-4.35, -4.09, 24.35], [-6.49, -1.64, 24.49], [-6.48, -7.72, 24.75], [-4.38, -6.39, 25.55], [-4.47, -3.64, 27.0], [-6.61, -2.24, 27.56], [-4.22, -0.14, 28.18], [-4.36, -5.9, 28.12], [-7.52, -3.88, 29.19], [-2.17, -5.28, 7.06], [-8.7, -4.05, 7.46], [-2.17, -1.57, 7.57], [-2.17, -7.64, 7.91], [-8.7, -6.47, 8.73], [-8.7, -3.61, 10.05], [-2.18, -2.36, 10.8], [-2.18, -8.39, 11.05], [-8.7, -5.94, 11.26], [-2.17, -4.71, 12.01], [-2.17, -1.92, 13.43], [-8.7, -0.69, 14.22], [-8.7, -6.71, 14.41], [-2.17, -4.27, 14.6], [-8.7, -3.03, 15.38], [-8.7, -0.25, 16.8], [-8.7, -7.47, 17.59], [-2.17, -5.03, 17.78], [-8.7, -2.59, 17.97], [-2.17, -1.35, 18.76], [-8.7, -7.03, 20.18], [-2.17, -5.79, 20.96], [-8.7, -3.35, 21.15], [-2.17, -0.91, 21.34], [-2.17, -8.14, 22.13], [-2.17, -5.36, 23.55], [-8.71, -4.14, 24.25], [-2.19, -1.68, 24.57], [-2.19, -7.68, 24.76], [-8.63, -6.51, 25.52], [-8.64, -3.66, 26.7], [-2.07, -2.58, 27.86], [-2.24, -8.39, 27.84], [-8.5, -6.02, 28.06], [-2.06, -5.06, 28.58], [-2.16, -2.61, 48.54], [-4.23, -2.74, 48.94], [-2.71, -4.71, 48.85], [-5.11, -1.6, 47.34], [-3.03, -1.47, 47.08], [-1.36, -3.64, 46.98], [-1.73, -3.15, 45.01], [-3.72, -3.4, 45.06], [-2.09, -5.52, 45.2], [-4.71, -2.13, 43.33], [-2.7, -1.91, 43.33], [-9.77, -4.01, 43.33], [-1.68, -3.21, 41.54], [-3.7, -3.43, 41.54], [-2.05, -5.55, 41.54], [-4.71, -2.13, 39.75], [-2.7, -1.91, 39.75], [-9.77, -4.01, 39.75], [-1.68, -3.21, 37.95], [-3.7, -3.43, 37.96], [-2.05, -5.55, 37.95], [-4.71, -2.13, 36.16], [-2.7, -1.91, 36.16], [-9.77, -4.01, 36.16], [-1.72, -3.18, 34.44], [-3.7, -3.43, 34.4], [-2.09, -5.55, 34.29], [-4.99, -1.76, 32.24], [-2.93, -1.55, 32.33], [-1.3, -3.7, 32.49], [-2.04, -2.7, 30.77], [-4.11, -2.94, 30.59], [-2.41, -4.86, 30.56], [-4.88, -4.72, 48.54], [-6.95, -4.85, 48.94], [-5.43, -6.83, 48.85], [-7.83, -3.71, 47.34], [-5.75, -3.59, 47.08], [-4.08, -5.76, 46.98], [-4.45, -5.27, 45.01], [-6.43, -5.52, 45.06], [-4.81, -7.63, 45.2], [-7.43, -4.24, 43.33], [-5.41, -4.02, 43.33], [-3.79, -6.13, 43.33], [-4.4, -5.32, 41.54], [-6.42, -5.54, 41.54], [-4.77, -7.67, 41.54], [-7.43, -4.24, 39.75], [-5.41, -4.02, 39.75], [-3.79, -6.13, 39.75], [-4.4, -5.32, 37.95], [-6.42, -5.54, 37.96], [-4.77, -7.67, 37.95], [-7.43, -4.24, 36.16], [-5.41, -4.02, 36.16], [-3.79, -6.13, 36.16], [-4.43, -5.29, 34.41], [-6.43, -5.52, 34.37], [-4.78, -7.62, 34.28], [-7.66, -3.85, 32.36], [-5.64, -3.69, 32.46], [-3.98, -5.85, 32.39], [-4.68, -4.94, 30.66], [-6.77, -4.96, 30.64], [-5.46, -7.17, 30.65], [-7.59, -6.84, 48.54], [-9.67, -6.97, 48.94], [-5.97, -0.48, 48.85], [-1.85, -5.83, 47.34], [-8.47, -5.7, 47.08], [-6.8, -7.87, 46.98], [-7.17, -7.38, 45.01], [-9.15, -7.64, 45.06], [-5.36, -1.29, 45.2], [-10.14, -6.36, 43.33], [-8.13, -6.14, 43.33], [-6.51, -8.25, 43.33], [-7.12, -7.44, 41.54], [-9.13, -7.66, 41.54], [-5.32, -1.32, 41.54], [-10.14, -6.36, 39.75], [-8.13, -6.14, 39.75], [-6.51, -8.25, 39.75], [-7.12, -7.44, 37.95], [-9.13, -7.66, 37.96], [-5.32, -1.32, 37.95], [-10.14, -6.36, 36.16], [-8.13, -6.14, 36.16], [-6.51, -8.25, 36.16], [-7.15, -7.4, 34.47], [-9.14, -7.63, 34.44], [-5.31, -1.31, 34.32], [-1.77, -5.94, 32.24], [-8.4, -5.79, 32.42], [-6.78, -7.97, 32.56], [-7.57, -6.94, 30.93], [-9.67, -7.18, 30.7], [-5.82, -0.62, 30.67], [-8.14, -0.49, 48.54], [-1.52, -0.62, 48.94], [-8.69, -2.6, 48.85], [-4.57, -7.95, 47.34], [-2.49, -7.82, 47.08], [-7.34, -1.53, 46.98], [-7.71, -1.03, 45.01], [-1.0, -1.29, 45.06], [-8.07, -3.4, 45.2], [-1.99, -0.01, 43.33], [-10.85, -8.26, 43.33], [-7.06, -1.9, 43.33], [-7.67, -1.09, 41.54], [-0.98, -1.31, 41.54], [-8.04, -3.44, 41.54], [-1.99, -0.01, 39.75], [-10.85, -8.26, 39.75], [-7.06, -1.9, 39.75], [-7.67, -1.09, 37.95], [-0.98, -1.31, 37.96], [-8.04, -3.44, 37.95], [-1.99, -0.01, 36.16], [-10.85, -8.26, 36.16], [-7.06, -1.9, 36.16], [-7.73, -1.01, 34.5], [-1.0, -1.32, 34.45], [-8.08, -3.44, 34.34], [-4.5, -8.06, 32.21], [-2.41, -7.96, 32.56], [-7.24, -1.65, 32.62], [-8.0, -0.64, 31.09], [-1.28, -0.72, 30.56], [-8.43, -2.83, 30.67]], "largest_force_eV_per_A": 0.03}, "notes_on_the_results": {"warnings": ["The joined cell has rearranged, moving an atom of Mg in BaMg₂P₂ by 1.4 Å, and another search could end elsewhere."]}, "run_times": ["structure search with the learned potential PET-MAD and D3 (202 atoms): 403 s on 16 vCPUs (AMD EPYC).", "r²SCAN+rVV10 potentials and edges of a bulk crystal in our DFT code, 2 runs (5 to 6 atoms): 4 s each on 16 vCPUs (AMD EPYC).", "HSE06 band edges of a bulk crystal in our DFT code, 2 runs (5 to 6 atoms): 7 to 8 s each on 16 vCPUs (AMD EPYC).", "r²SCAN+rVV10 relaxation of a slab in our DFT code, 3 runs (70 to 202 atoms): 41 to 756 s each on 16 vCPUs (AMD EPYC, Intel Xeon).", "r²SCAN+rVV10 single point of a slab in our DFT code (202 atoms): 355 s on 60 vCPUs (Intel Xeon).", "r²SCAN+rVV10 single point of a slab in our DFT code, 2 runs (70 to 132 atoms): 53 to 259 s each on 16 vCPUs (AMD EPYC)."]}